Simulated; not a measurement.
{"formula": "NbAl10", "space_group": "Fd-3m", "property": "plasma frequency and Fermi velocity", "method": {"name": "r²SCAN", "program": "The DFT code and BoltzTraP2 26.3.1", "known_error": "In our tests on 28 metals, its plasma frequencies missed the measured ones by 13% in the median and were mostly too high, most of all in the magnets Fe and FeSn, at 1.7 and 2.6 times the measured."}, "notes": ["BoltzTraP2 interpolated the bands from 511 irreducible k-points. The sums over the Fermi surface are at 300 K, without spin–orbit coupling. The plasma frequency is Drude's, unscreened. All electrons are taken to have one mean free path λ, which isn't calculated. Correlations that make electrons heavier are left out."], "values": {"plasma_frequency_eV": 2.24, "rms_fermi_velocity_1e5_m_per_s": 2.77, "resistivity_times_mean_free_path_1e-16_ohm_m2": 31.4}, "structure": {"origin_choice": 2, "cell": {"a": 14.601}, "sites": [["Nb", "16c", 0, 0, 0], ["Al", "16d", 0.5, 0.5, 0.5], ["Al", "48f", 0.2671, 0.125, 0.125], ["Al", "96g", 0.0606, 0.0606, 0.8209]], "relaxed_in": "r²SCAN", "starting_structure": "a guess, made by putting other elements into another crystal's structure, and relaxing or resizing it with learned potentials"}, "ground_state": {"method": "r²SCAN", "program": "dft", "energy_above_hull_meV_per_atom": 74, "magnetic_order": "none"}, "notes_on_the_results": {"notes": ["On their own k-mesh, these sums have 0.44 states per eV and atom at the Fermi level."]}, "run_times": {"this_property": ["r²SCAN single point with band energies, 11 runs (44 atoms, 4×4×4 k-mesh): from 8 s (bands at 20 k-points) to 74 s (bands at 511 k-points) on 16 vCPUs, summing to 7.3 min.", "BoltzTraP2, band interpolation and Boltzmann transport, 6 runs (44 atoms, 9 bands): from 3 s (20 irreducible k-points) to 15 s (511 irreducible k-points) on 4 vCPUs (AMD EPYC), summing to 37 s.", "Together these used 2.0 vCPU-hours."]}}